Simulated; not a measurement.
{"material": "Fddd Ag₂SO₄(011) on Pm-3m BaSnO₃(110)", "family": "junctions of semiconductors and insulators", "design": {"substrate": "BaSnO3", "film": "Ag2SO4", "fit": 1}, "method": "One abrupt interface between two stoichiometric slabs in vacuum, at 0 K, with the film strained to the substrate. Indices are on the axes of each space group's standard setting. Each crystal was relaxed beforehand in r²SCAN+rVV10 in VASP. The learned potential PET-MAD ranked its faces and endings, and with D3 chose the arrangement, and but for magnetic metals and some other magnets set the film's thinning and inner displacements and each slab's far face, which DFT holds as they are. r²SCAN+rVV10 in our DFT code (PAW, 480 eV, dipole correction) relaxed up to 6 Å on each side of the interface, and the same atoms of each slab alone, for up to three pairs of endings. The values are those of the pair with the highest work of separation less the cost of its two cuts, which is the potential's less what the bare slabs gain in DFT. Band edges are those of the unstrained bulk crystals in HSE06, plus any spin–orbit shift from r²SCAN in VASP, lined up by the atoms' potentials in each slab's middle, and followed to the interface along any field there.", "check_against_measurements": {"summary": "The valence offsets were compared with published measurements on 103 pairs, whatever face was measured, and the conduction offsets on 40, many of them derived from measured gaps. They were 0.91 and 0.93 eV off (root mean square). Half of the valence offsets were within 0.38 eV, but 19 missed by over 1 eV, and the worst by 3.9 eV. Sorted afterwards, those with a face that is said to be made neutral by a partly filled plane, or with a warning of a field, did no better than predicting no change, and those with a gap of over 6 eV were about 1.2 eV off. The work and the dipole are unchecked. About a fifth of the library was added after this comparison: most of its magnets, ordered alloys and semimetals, every crystal of over 24 atoms, and those with Pr, Nd or a noble gas.", "properties": {"valence offset": {"bar": "missed, with a mean error in a change of 0.92 eV, against a bar of 0.35 and 1.76 for predicting no change", "least_change_taken_as_resolved": "0.95 eV"}, "conduction offset": {"bar": "missed, with a mean error in a change of 0.70 eV, against a bar of 0.35 and 1.42 for predicting no change", "least_change_taken_as_resolved": "0.95 eV"}}}, "known_limit": "Our DFT code often warns that a k-mesh, which is shifted off Γ, lacks the crystal's symmetry. For 107 bulk crystals with that warning, the HSE06 gaps were within 0.1 eV of VASP's. Its effect on the slabs is untested.", "warnings": ["Nothing tests how far the two crystals would react in time, or whether this interface could be grown. Other faces, endings or oxygen contents can give very different values."], "caution": "Some of these results are doubtful; see the notes after them.", "substrate": {"formula": "BaSnO3", "space_group": "Pm-3m", "lattice_lengths_A": [4.123, 4.123, 4.123], "face": "(110)", "cells_in_the_ending": 1, "outer_planes_before_relaxing": "O, BaSnO at 1.5 Å, O₂ at 2.9 Å (the cut goes through a plane of O₂, and leaves it partly filled, with O)", "on_the_relaxed_bare_face": "each element's outermost atom lies at a depth of 0.0 Å for O, 1.0 Å for Ba and 1.2 Å for Sn", "hse06_gap_eV": 2.58, "r2scan_rvv10_gap_without_spin_orbit_coupling_eV": 1.63, "spin_orbit_coupling_included": true, "bare_ionisation_energy_eV": 7.59, "bare_electron_affinity_eV": 5.0}, "film": {"formula": "Ag2SO4", "space_group": "Fddd", "lattice_lengths_A": [5.774, 10.155, 12.617], "face": "(011)", "cells_in_the_ending": 1, "outer_planes_before_relaxing": "Ag₂O₂, S₂O₄ at 1.4 Å, Ag₂O₂ at 2.8 Å", "on_the_relaxed_bare_face": "each element's outermost atom lies at a depth of 0.0 Å for O, 0.4 Å for Ag and 1.1 Å for S", "note": "The lattice lengths are the unstrained crystal's, and the bare levels the strained film's.", "hse06_gap_eV": 3.16, "r2scan_rvv10_gap_without_spin_orbit_coupling_eV": 1.77, "spin_orbit_coupling_included": true, "bare_ionisation_energy_eV": 7.08, "bare_electron_affinity_eV": 3.92}, "fit": "1 cell of Ag₂SO₄(011) on 2 of BaSnO₃(110), with [100] along [1-10], in 48.1 Å² and 140 atoms; the film is strained by +1.8% and +1.0% in the plane and −2.5% along its normal", "values": {"valence_offset_eV": 0.18, "conduction_offset_eV": 0.76, "work_of_separation_J_per_m2": 1.4, "shortest_distance_across_A": 2.3, "interface_dipole_eV": -0.33, "alignment": "staggered (type II), with the lower conduction edge in BaSnO₃ and the higher valence edge in Ag₂SO₄"}, "standard_errors": {}, "definitions": {"valence_offset_eV": "The film's valence edge less the substrate's.", "conduction_offset_eV": "The film's conduction edge less the substrate's.", "work_of_separation_J_per_m2": "The energy to part the interface into two relaxed slabs, with the film still strained.", "shortest_distance_across_A": "The shortest distance between an atom of the substrate and one of the film.", "interface_dipole_eV": "How far joining raises the film's levels against the substrate's, from where a common vacuum level puts them."}, "search": ["the learned potential PET-MAD, with D3's dispersion, relaxed 32 placings, and has a work of separation of 1.41 J/m² for this one", "BaSnO₃ ends, before relaxing and in one cell of its face, in O, BaSnO at 1.5 Å, O₂ at 2.9 Å (the cut goes through a plane of O₂, and leaves it partly filled, with O)", "Ag₂SO₄ ends, before relaxing and in one cell of its face, in Ag₂O₂, S₂O₄ at 1.4 Å, Ag₂O₂ at 2.8 Å"], "other_endings": [], "bonding": "shortest distance across 2.30 Å (Ag–O, the film's atom first); contacts within 1.17 times their covalent radii and 0.7 Å of both atoms' shortest: Ag–O 6.2 per nm² at 2.30–2.41 Å, O–Sn 4.2 per nm² at 2.32–2.40 Å, O–Ba 8.3 per nm² at 2.81–2.96 Å, Ag–Ba 2.1 per nm² at 2.95 Å, S–Ba 2.1 per nm² at 3.49 Å", "structure": {"cell_A": [[0.0, 5.831, 0.0], [-8.247, 0.0, 0.0], [0.0, 0.0, 51.84]], "symbols": "O Ba Sn O O O Ba Sn O O O Ba Sn O O O Ba Sn O O O Ba Sn O O O Ba Sn O O O Ba Sn O O O Ba Sn O O O Ba Sn O O O Ba Sn O O O Ba Sn O O O Ba Sn O O O Ba Sn O O O Ba Sn O O Ag Ag O O O O S S O O O O Ag Ag Ag Ag O O O O S S O O O O Ag Ag Ag Ag O O O O S S O O O O Ag Ag Ag Ag O O O O S S O O O O Ag Ag Ag Ag O O O O S S O O O O Ag Ag", "substrate_atoms": 70, "positions_from_the_learned_potential_A": [[-2.06, 4.47, 6.62], [-4.12, 5.68, 7.63], [-2.06, 2.97, 7.87], [-4.12, 2.62, 7.77], [-2.06, 1.3, 9.07], [-2.07, 4.23, 9.44], [-4.13, 2.89, 10.75], [-2.06, 5.83, 10.7], [-4.12, 0.02, 10.7], [-2.06, 4.37, 12.17], [-2.06, 1.46, 12.17], [-4.12, 0.0, 13.63], [-2.06, 2.92, 13.63], [-4.12, 2.92, 13.63], [-2.06, 1.46, 15.09], [-2.06, 4.37, 15.09], [-4.12, 2.92, 16.55], [-2.06, 0.0, 16.55], [-4.12, 0.0, 16.55], [-2.06, 4.37, 18.0], [-2.06, 1.46, 18.0], [-4.12, 0.0, 19.46], [-2.06, 2.92, 19.46], [-4.12, 2.92, 19.46], [-2.06, 1.46, 20.92], [-2.06, 4.37, 20.92], [-4.12, 2.92, 22.34], [-2.05, 5.83, 22.37], [-4.12, 0.02, 22.41], [-2.04, 4.32, 23.75], [-2.02, 1.36, 23.96], [-4.14, 0.02, 25.22], [-2.08, 2.94, 25.26], [-4.12, 2.78, 25.14], [-2.03, 4.33, 26.65], [-6.18, 4.47, 6.62], [-8.25, 5.68, 7.63], [-6.18, 2.97, 7.87], [-8.25, 2.62, 7.77], [-6.18, 1.3, 9.07], [-6.19, 4.23, 9.44], [-0.0, 2.89, 10.75], [-6.19, 5.83, 10.7], [-0.0, 0.02, 10.7], [-6.18, 4.37, 12.17], [-6.18, 1.46, 12.17], [0.0, 0.0, 13.63], [-6.18, 2.92, 13.63], [0.0, 2.92, 13.63], [-6.18, 1.46, 15.09], [-6.18, 4.37, 15.09], [0.0, 2.92, 16.55], [-6.18, 0.0, 16.55], [0.0, 0.0, 16.55], [-6.18, 4.37, 18.0], [-6.18, 1.46, 18.0], [0.0, 0.0, 19.46], [-6.18, 2.92, 19.46], [0.0, 2.92, 19.46], [-6.18, 1.46, 20.92], [-6.18, 4.37, 20.92], [-0.0, 2.91, 22.36], [-6.2, 5.83, 22.37], [-0.0, 0.02, 22.37], [-6.22, 4.33, 23.76], [-6.21, 1.37, 23.94], [-0.02, 5.8, 25.38], [-6.16, 2.93, 25.25], [-8.24, 2.76, 25.31], [-6.12, 4.27, 26.68], [-5.27, 4.94, 44.83], [-1.14, 3.23, 44.84], [-6.1, 1.08, 45.21], [-1.97, 1.26, 45.22], [-0.59, 5.3, 44.29], [-4.72, 2.87, 44.29], [-5.93, 2.01, 44.09], [-1.8, 0.33, 44.09], [-7.11, 2.89, 43.96], [-2.99, 5.28, 43.96], [-1.63, 1.09, 42.81], [-5.77, 1.25, 42.8], [-3.03, 3.16, 42.62], [-7.16, 5.02, 42.61], [-8.02, 1.98, 41.61], [-3.9, 0.4, 41.62], [-1.13, 3.97, 41.36], [-5.26, 4.22, 41.36], [-3.9, 2.54, 40.28], [-8.07, 5.7, 40.29], [-1.02, 4.83, 40.15], [-5.12, 3.37, 40.15], [-2.25, 5.66, 40.02], [-6.32, 2.5, 40.01], [-5.02, 4.23, 38.94], [-0.88, 3.99, 38.94], [-6.29, 0.43, 38.79], [-2.16, 1.92, 38.78], [-3.09, 4.86, 37.66], [-7.23, 3.37, 37.67], [-4.36, 1.06, 37.51], [-0.26, 1.3, 37.51], [-7.14, 5.46, 36.43], [-3.06, 2.78, 36.44], [-4.26, 1.92, 36.3], [-0.12, 0.45, 36.29], [-5.49, 2.75, 36.16], [-1.32, 5.42, 36.16], [-0.02, 1.31, 35.09], [-4.13, 1.07, 35.09], [-1.28, 3.34, 34.93], [-5.4, 4.84, 34.92], [-6.34, 1.94, 33.81], [-2.22, 0.45, 33.82], [-7.61, 3.97, 33.65], [-3.5, 4.22, 33.65], [-2.13, 2.54, 32.57], [-6.31, 5.7, 32.58], [-7.51, 4.83, 32.44], [-3.36, 3.37, 32.44], [-0.49, 5.66, 32.31], [-4.56, 2.5, 32.3], [-3.26, 4.23, 31.23], [-7.41, 3.98, 31.23], [-4.31, 0.58, 31.0], [-0.18, 1.73, 31.02], [-1.12, 4.66, 29.9], [-5.38, 3.65, 30.03], [-2.7, 0.2, 29.07], [-6.86, 2.12, 29.14], [-5.66, 0.05, 29.06], [-1.5, 2.3, 29.13], [-2.56, 1.54, 28.44], [-6.63, 0.89, 28.34], [-3.87, 2.2, 28.59], [-7.93, 0.2, 28.19], [-6.12, 1.24, 26.98], [-2.23, 1.37, 26.99], [-8.18, 3.59, 27.67], [-4.06, 4.33, 27.74]], "relaxed_positions_A": [[-2.06, 4.47, 6.62], [-4.12, 5.68, 7.63], [-2.06, 2.97, 7.87], [-4.12, 2.62, 7.77], [-2.06, 1.3, 9.07], [-2.07, 4.23, 9.44], [-4.13, 2.89, 10.75], [-2.06, 5.83, 10.7], [-4.12, 0.02, 10.7], [-2.06, 4.37, 12.17], [-2.06, 1.46, 12.17], [-4.12, 0.0, 13.63], [-2.06, 2.92, 13.63], [-4.12, 2.92, 13.63], [-2.06, 1.46, 15.09], [-2.06, 4.37, 15.09], [-4.12, 2.92, 16.55], [-2.06, 0.0, 16.55], [-4.12, 0.0, 16.55], [-2.06, 4.37, 18.0], [-2.06, 1.46, 18.0], [-4.12, 0.0, 19.46], [-2.06, 2.92, 19.46], [-4.12, 2.92, 19.46], [-2.06, 1.46, 20.92], [-2.06, 4.37, 20.92], [-4.12, 2.92, 22.35], [-2.05, 5.83, 22.38], [-4.13, 0.02, 22.39], [-2.05, 4.31, 23.74], [-2.03, 1.36, 23.95], [-4.14, 0.0, 25.23], [-2.08, 2.94, 25.27], [-4.12, 2.77, 25.12], [-2.04, 4.36, 26.62], [-6.18, 4.47, 6.62], [-8.25, 5.68, 7.63], [-6.18, 2.97, 7.87], [-8.25, 2.62, 7.77], [-6.18, 1.3, 9.07], [-6.19, 4.23, 9.44], [-0.0, 2.89, 10.75], [-6.19, 5.83, 10.7], [-0.0, 0.02, 10.7], [-6.18, 4.37, 12.17], [-6.18, 1.46, 12.17], [0.0, 0.0, 13.63], [-6.18, 2.92, 13.63], [0.0, 2.92, 13.63], [-6.18, 1.46, 15.09], [-6.18, 4.37, 15.09], [0.0, 2.92, 16.55], [-6.18, 0.0, 16.55], [0.0, 0.0, 16.55], [-6.18, 4.37, 18.0], [-6.18, 1.46, 18.0], [0.0, 0.0, 19.46], [-6.18, 2.92, 19.46], [0.0, 2.92, 19.46], [-6.18, 1.46, 20.92], [-6.18, 4.37, 20.92], [-0.0, 2.91, 22.38], [-6.2, 5.83, 22.37], [-0.0, 0.02, 22.35], [-6.21, 4.32, 23.75], [-6.22, 1.37, 23.94], [-0.03, 5.8, 25.41], [-6.16, 2.93, 25.26], [-8.25, 2.77, 25.3], [-6.11, 4.29, 26.65], [-5.19, 4.95, 44.84], [-1.07, 3.24, 44.85], [-6.02, 1.08, 45.22], [-1.9, 1.27, 45.23], [-0.52, 5.31, 44.3], [-4.64, 2.87, 44.3], [-5.85, 2.02, 44.09], [-1.72, 0.34, 44.1], [-7.04, 2.9, 43.97], [-2.91, 5.29, 43.97], [-1.56, 1.1, 42.82], [-5.69, 1.25, 42.81], [-2.96, 3.16, 42.63], [-7.09, 5.03, 42.62], [-7.94, 1.99, 41.62], [-3.83, 0.41, 41.63], [-1.06, 3.98, 41.37], [-5.18, 4.22, 41.37], [-3.82, 2.55, 40.29], [-7.99, 5.7, 40.3], [-0.94, 4.84, 40.16], [-5.05, 3.38, 40.16], [-2.17, 5.67, 40.03], [-6.25, 2.51, 40.02], [-4.95, 4.24, 38.95], [-0.81, 3.99, 38.95], [-6.21, 0.44, 38.79], [-2.08, 1.93, 38.78], [-3.02, 4.86, 37.67], [-7.15, 3.38, 37.68], [-4.29, 1.07, 37.52], [-0.18, 1.31, 37.52], [-7.06, 5.46, 36.44], [-2.99, 2.79, 36.45], [-4.19, 1.92, 36.31], [-0.04, 0.46, 36.3], [-5.42, 2.75, 36.17], [-1.24, 5.43, 36.17], [0.06, 1.32, 35.1], [-4.05, 1.08, 35.1], [-1.21, 3.35, 34.94], [-5.33, 4.85, 34.93], [-6.26, 1.95, 33.82], [-2.15, 0.46, 33.83], [-7.53, 3.98, 33.66], [-3.42, 4.22, 33.66], [-2.06, 2.55, 32.58], [-6.23, 5.7, 32.59], [-7.43, 4.84, 32.45], [-3.29, 3.38, 32.45], [-0.41, 5.67, 32.32], [-4.48, 2.51, 32.31], [-3.18, 4.24, 31.24], [-7.33, 3.99, 31.24], [-4.33, 0.57, 30.96], [-0.18, 1.74, 30.99], [-1.07, 4.67, 29.93], [-5.32, 3.64, 30.06], [-2.66, 0.21, 29.08], [-6.85, 2.11, 29.16], [-5.65, 0.03, 29.04], [-1.49, 2.34, 29.12], [-2.56, 1.56, 28.45], [-6.63, 0.88, 28.34], [-3.86, 2.21, 28.62], [-7.93, 0.21, 28.18], [-6.12, 1.26, 26.98], [-2.25, 1.4, 26.99], [-8.16, 3.58, 27.69], [-4.04, 4.33, 27.76]], "largest_force_eV_per_A": 0.031}, "notes_on_the_results": {"warnings": ["BaSnO₃'s bare levels, and so the dipole, are those of its partly filled plane, and may be far from a real surface's. So may the line-up, where the crystals hardly bond."]}, "run_times": ["structure search with the learned potential PET-MAD and D3 (140 atoms): 660 s on 16 vCPUs (AMD EPYC).", "r²SCAN+rVV10 potentials and edges of a bulk crystal in our DFT code, 2 runs (5 to 14 atoms): 7 to 8 s each on 16 vCPUs (AMD EPYC).", "HSE06 band edges of a bulk crystal in our DFT code, 2 runs (5 to 14 atoms): 6 to 24 s each on 16 vCPUs (AMD EPYC).", "r²SCAN+rVV10 relaxation of a slab in our DFT code, 3 runs (70 to 140 atoms): 48 to 743 s each on 16 vCPUs (AMD EPYC).", "r²SCAN+rVV10 single point of a slab in our DFT code, 3 runs (70 to 140 atoms): 50 to 307 s each on 16 vCPUs (AMD EPYC)."]}